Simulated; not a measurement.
{"formula": "CsCmS4", "space_group": "P4/nbm", "property": "effective masses", "method": {"name": "r²SCAN+rVV10 without spin–orbit coupling or phonons, as the bare bands' conductivity masses, averaged over each edge's carriers at 300 K", "program": "The DFT code and BoltzTraP2 26.3.1", "known_error": "We have no test on magnets or on f bands, whose masses depend strongly on the functional."}, "notes": ["A carrier's mass is the harmonic mean over directions.", "The distance to the next band is the least at one k-point, among the states within 0.1 eV of the edge.", "The moments are held in their order, which a real crystal may have lost at 300 K. Another order, even of nearly the same energy, can halve or double a heavy mass.", "Values are capped at 50 mₑ. A heavier mass is only rough, and the interpolation's noise can make it far too light.", "In reality an actinide's 5f bands are much changed by spin–orbit coupling and by correlation, which are left out, so the figures for any edge that is made of them are only a rough guide.", "Coordinates of k are in the reciprocal axes of the conventional cell.", "The remaining notes are on the crystal's structure and ground state.", "Nearly all the compounds of Cm from which the hull is built are copies of like elements' compounds, so a missing competing phase is likelier than usual.", "The gap in r²SCAN+rVV10 is typically 20 to 30% too narrow, by our tests.", "r²SCAN+rVV10 can choose the wrong magnetic order, or give one to a crystal that really has none."], "structure": {"origin_choice": 2, "cell": {"a": 6.015, "c": 8.611}, "sites": [["Cs", "2a", 0.25, 0.25, 0], ["Cm", "2b", 0.25, 0.25, 0.5], ["S", "8m", 0.1263, 0.8737, 0.3087]], "relaxed_in": "r²SCAN+rVV10", "starting_structure": "a guess, made by putting other elements into another crystal's structure, with its cell estimated from like compounds, by learned potentials and a fit to DFT's volumes"}, "values": {"electron_mass_mₑ": 0.73, "electron_masses_by_direction_mₑ": {"in the ab plane": 0.52, "along c": 4.3}, "electron_density_of_states_mass_mₑ": 2.7, "effective_density_of_conduction_states_at_300_K_per_cm3": 1.1e+20, "conduction_bottom_at": "near k = (0.29, 0.29, 0)", "distance_to_the_next_conduction_band_of_its_spin_eV": 0.2, "hole_mass_mₑ": 0.66, "hole_masses_by_direction_mₑ": {"in the ab plane": 0.44, "along c": "over 50"}, "hole_density_of_states_mass_mₑ": 1.5, "effective_density_of_valence_states_at_300_K_per_cm3": 4.6e+19, "valence_top_at": "Γ", "distance_to_the_next_valence_band_of_its_spin_eV": 0.61}, "ground_state": {"method": "r²SCAN+rVV10", "program": "dft", "energy_above_hull_meV_per_atom": 9, "magnetic_order": "antiferromagnetic"}, "notes_on_the_results": {"notes": ["Holes, whose edge lies at Γ: 0.44 mₑ in the ab plane and 260 along c, with a harmonic mean of 0.66. Their density-of-states mass, with all bands and valleys, is 1.49 mₑ. At the edge's own wavevector, the next band of its spin lies 0.74 eV lower. Among the states within 0.1 eV of the edge, that vertical distance falls to about 0.61 eV."]}, "run_times": {"this_property": ["r²SCAN+rVV10 single point with band energies, 6 runs (12 atoms, 108 k-points, spin-polarised): from 40 s (bands at 30 k-points) to 3.3 min (bands at 320 k-points) on 16 vCPUs (Intel Xeon), summing to 11 min.", "r²SCAN+rVV10 single point with band energies (12 atoms, 108 k-points, bands at 1 k-point, spin-polarised): 91 s on 4 vCPUs (Intel Xeon).", "BoltzTraP2, band interpolation and Boltzmann transport (12 atoms, 10 bands, 624 irreducible k-points): 20 s on 4 vCPUs (Intel Xeon).", "Together these used 3.1 vCPU-hours."]}}